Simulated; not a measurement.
{"material": "F-43m AlP(110) on Immm Sr₂PdO₃(001)", "family": "junctions of semiconductors and insulators", "design": {"substrate": "Sr2PdO3", "film": "AlP", "fit": 1}, "method": "One abrupt interface between two stoichiometric slabs in vacuum, at 0 K, with the film strained to the substrate. Indices are on the axes of each space group's standard setting. Each crystal was relaxed beforehand in r²SCAN+rVV10 in VASP. The learned potential PET-MAD ranked its faces and endings, and with D3 chose the arrangement, and but for magnetic metals and some other magnets set the film's thinning and inner displacements and each slab's far face, which DFT holds as they are. r²SCAN+rVV10 in our DFT code (PAW, 480 eV, dipole correction) relaxed up to 6 Å on each side of the interface, and the same atoms of each slab alone, for up to three pairs of endings. The values are those of the pair with the highest work of separation less the cost of its two cuts, which is the potential's less what the bare slabs gain in DFT. Band edges are those of the unstrained bulk crystals in HSE06, plus any spin–orbit shift from r²SCAN in VASP, lined up by the atoms' potentials in each slab's middle, and followed to the interface along any field there.", "check_against_measurements": {"summary": "The valence offsets were compared with published measurements on 103 pairs, whatever face was measured, and the conduction offsets on 40, many of them derived from measured gaps. They were 0.91 and 0.93 eV off (root mean square). Half of the valence offsets were within 0.38 eV, but 19 missed by over 1 eV, and the worst by 3.9 eV. Sorted afterwards, those with a face that is said to be made neutral by a partly filled plane, or with a warning of a field, did no better than predicting no change, and those with a gap of over 6 eV were about 1.2 eV off. The work and the dipole are unchecked. About a fifth of the library was added after this comparison: most of its magnets, ordered alloys and semimetals, every crystal of over 24 atoms, and those with Pr, Nd or a noble gas.", "properties": {"valence offset": {"bar": "missed, with a mean error in a change of 0.92 eV, against a bar of 0.35 and 1.76 for predicting no change", "least_change_taken_as_resolved": "0.95 eV"}, "conduction offset": {"bar": "missed, with a mean error in a change of 0.70 eV, against a bar of 0.35 and 1.42 for predicting no change", "least_change_taken_as_resolved": "0.95 eV"}}}, "known_limit": "Our DFT code often warns that a k-mesh, which is shifted off Γ, lacks the crystal's symmetry. For 107 bulk crystals with that warning, the HSE06 gaps were within 0.1 eV of VASP's. Its effect on the slabs is untested.", "warnings": ["Nothing tests how far the two crystals would react in time, or whether this interface could be grown. Other faces, endings or oxygen contents can give very different values."], "substrate": {"formula": "Sr2PdO3", "space_group": "Immm", "lattice_lengths_A": [3.518, 3.992, 12.779], "face": "(001)", "cells_in_the_ending": 1, "outer_planes_before_relaxing": "SrO, PdO at 2.0 Å", "on_the_relaxed_bare_face": "each element's outermost atom lies at a depth of 0.0 Å for O, 0.2 Å for Sr and 2.0 Å for Pd", "hse06_gap_eV": 2.03, "r2scan_rvv10_gap_without_spin_orbit_coupling_eV": 0.57, "spin_orbit_coupling_included": true, "bare_ionisation_energy_eV": 3.9, "bare_electron_affinity_eV": 1.87}, "film": {"formula": "AlP", "space_group": "F-43m", "lattice_lengths_A": [5.464, 5.464, 5.464], "face": "(110)", "cells_in_the_ending": 1, "outer_planes_before_relaxing": "AlP, AlP at 1.9 Å", "on_the_relaxed_bare_face": "each element's outermost atom lies at a depth of 0.0 Å for P and 0.6 Å for Al", "note": "The lattice lengths are the unstrained crystal's, and the bare levels the strained film's.", "hse06_gap_eV": 2.27, "r2scan_rvv10_gap_without_spin_orbit_coupling_eV": 1.86, "spin_orbit_coupling_included": false, "bare_ionisation_energy_eV": 6.29, "bare_electron_affinity_eV": 4.02}, "fit": "2 cells of AlP(110) on 3 of Sr₂PdO₃(001), with [1-10] along [010], in 42.1 Å² and 112 atoms; the film is strained by +3.3% and −3.4% in the plane and +0.6% along its normal", "values": {"valence_offset_eV": 1.08, "conduction_offset_eV": 1.32, "work_of_separation_J_per_m2": 1.07, "shortest_distance_across_A": 1.82, "interface_dipole_eV": 3.47, "alignment": "staggered (type II), with the lower conduction edge in Sr₂PdO₃ and the higher valence edge in AlP"}, "standard_errors": {}, "definitions": {"valence_offset_eV": "The film's valence edge less the substrate's.", "conduction_offset_eV": "The film's conduction edge less the substrate's.", "work_of_separation_J_per_m2": "The energy to part the interface into two relaxed slabs, with the film still strained.", "shortest_distance_across_A": "The shortest distance between an atom of the substrate and one of the film.", "interface_dipole_eV": "How far joining raises the film's levels against the substrate's, from where a common vacuum level puts them."}, "search": ["the learned potential PET-MAD, with D3's dispersion, relaxed 32 placings, and has a work of separation of 1.18 J/m² for this one", "Sr₂PdO₃ ends, before relaxing and in one cell of its face, in SrO, PdO at 2.0 Å", "AlP ends, before relaxing and in one cell of its face, in AlP, AlP at 1.9 Å"], "other_endings": [], "bonding": "shortest distance across 1.82 Å (Al–O, the film's atom first); contacts within 1.17 times their covalent radii and 0.7 Å of both atoms' shortest: Al–O 4.7 per nm² at 1.82–1.85 Å, P–Sr 4.7 per nm² at 2.80–2.82 Å", "structure": {"cell_A": [[0.0, 3.992, 0.0], [-10.555, 0.0, 0.0], [0.0, 0.0, 57.6]], "symbols": "O Sr Pd O Sr O O Sr Pd O Sr O O Sr Pd O Sr O O Sr Pd O Sr O O Sr Pd O Sr O O Sr Pd O Sr O O Sr Pd O Sr O O Sr Pd O Sr O O Sr Pd O Sr O O Sr Pd O Sr O O Sr Pd O Sr O O Sr Pd O Sr O Al P Al P Al P Al P Al P Al P Al P Al P Al P Al P Al P Al P Al P Al P Al P Al P Al P Al P Al P Al P", "substrate_atoms": 72, "positions_from_the_learned_potential_A": [[-5.28, 2.0, 7.24], [-3.52, 3.99, 7.38], [-5.28, 1.99, 9.28], [-5.28, 3.99, 9.2], [-7.04, 3.99, 11.15], [-5.28, 1.99, 11.33], [-7.04, 3.99, 13.61], [-5.28, 2.0, 13.78], [-7.04, 3.99, 15.66], [-7.04, 2.0, 15.66], [-5.28, 2.0, 17.54], [-7.04, 3.99, 17.71], [-5.28, 2.0, 20.0], [-3.52, 0.0, 20.17], [-5.28, 2.0, 22.05], [-5.28, 3.99, 22.05], [-7.04, 3.99, 23.93], [-5.28, 2.0, 24.1], [-7.03, 0.0, 26.55], [-5.32, 2.0, 26.55], [-6.83, 0.0, 28.6], [-7.08, 2.0, 28.65], [-5.03, 2.0, 30.49], [-3.45, 0.0, 30.26], [-1.76, 2.0, 7.24], [-0.0, 3.99, 7.38], [-1.76, 1.99, 9.28], [-1.77, 3.99, 9.2], [-3.52, 3.99, 11.15], [-1.76, 1.99, 11.33], [-3.52, 3.99, 13.61], [-1.76, 2.0, 13.78], [-3.52, 3.99, 15.66], [-3.52, 2.0, 15.66], [-1.76, 2.0, 17.54], [-3.52, 3.99, 17.71], [-1.76, 2.0, 20.0], [-0.0, 0.0, 20.17], [-1.76, 2.0, 22.05], [-1.76, 3.99, 22.05], [-3.52, 3.99, 23.93], [-1.76, 2.0, 24.1], [-3.52, 0.0, 26.26], [-1.77, 2.0, 26.5], [-3.51, 3.99, 28.28], [-3.66, 2.0, 28.36], [-1.88, 2.0, 30.07], [-0.17, 0.0, 30.88], [-8.79, 2.0, 7.24], [-7.04, 3.99, 7.38], [-8.79, 1.99, 9.28], [-8.8, 3.99, 9.2], [-0.0, 3.99, 11.15], [-8.79, 1.99, 11.33], [0.0, 3.99, 13.61], [-8.8, 2.0, 13.78], [0.0, 3.99, 15.66], [0.0, 2.0, 15.66], [-8.8, 2.0, 17.54], [0.0, 3.99, 17.71], [-8.8, 2.0, 20.0], [-7.04, 0.0, 20.17], [-8.8, 2.0, 22.05], [-8.8, 3.99, 22.05], [-10.56, 3.99, 23.93], [-8.8, 2.0, 24.1], [-10.55, 0.0, 26.48], [-8.77, 2.0, 26.64], [-0.12, 0.0, 28.52], [-10.49, 2.0, 28.46], [-8.88, 2.0, 30.34], [-6.66, 3.99, 30.78], [-4.22, 2.0, 49.77], [-5.28, 0.01, 50.36], [-6.46, 0.0, 48.31], [-2.48, 2.0, 48.22], [-3.84, 2.0, 46.27], [-5.15, 0.01, 46.31], [-6.46, 0.0, 44.35], [-2.48, 2.0, 44.35], [-3.82, 2.0, 42.4], [-5.12, 0.0, 42.4], [-6.46, 0.0, 40.46], [-2.48, 2.0, 40.46], [-3.82, 2.0, 38.52], [-5.12, 0.0, 38.52], [-6.37, 0.01, 36.46], [-2.53, 2.0, 36.59], [-3.78, 2.0, 34.56], [-5.11, 0.01, 34.4], [-6.84, 0.01, 32.58], [-2.25, 2.0, 32.83], [-9.5, 2.0, 49.77], [-10.55, 0.01, 50.36], [-1.18, 0.0, 48.31], [-7.76, 2.0, 48.22], [-9.11, 2.0, 46.27], [-10.42, 0.01, 46.31], [-1.18, 0.0, 44.35], [-7.76, 2.0, 44.35], [-9.1, 2.0, 42.4], [-10.4, 0.0, 42.4], [-1.18, 0.0, 40.46], [-7.76, 2.0, 40.46], [-9.1, 2.0, 38.52], [-10.4, 0.0, 38.52], [-1.23, 0.0, 36.56], [-7.67, 2.0, 36.67], [-9.14, 2.01, 34.87], [-10.37, 0.01, 34.69], [-0.97, 0.0, 32.55], [-7.89, 2.0, 33.0]], "relaxed_positions_A": [[-5.28, 2.0, 7.24], [-3.52, 3.99, 7.38], [-5.28, 1.99, 9.28], [-5.28, 3.99, 9.2], [-7.04, 3.99, 11.15], [-5.28, 1.99, 11.33], [-7.04, 3.99, 13.61], [-5.28, 2.0, 13.78], [-7.04, 3.99, 15.66], [-7.04, 2.0, 15.66], [-5.28, 2.0, 17.54], [-7.04, 3.99, 17.71], [-5.28, 2.0, 20.0], [-3.52, 0.0, 20.17], [-5.28, 2.0, 22.05], [-5.28, 3.99, 22.05], [-7.04, 3.99, 23.93], [-5.28, 2.0, 24.1], [-7.02, 0.0, 26.54], [-5.31, 2.0, 26.55], [-6.83, 0.0, 28.6], [-7.13, 2.0, 28.59], [-5.01, 2.0, 30.54], [-3.44, 0.0, 30.28], [-1.76, 2.0, 7.24], [-0.0, 3.99, 7.38], [-1.76, 1.99, 9.28], [-1.77, 3.99, 9.2], [-3.52, 3.99, 11.15], [-1.76, 1.99, 11.33], [-3.52, 3.99, 13.61], [-1.76, 2.0, 13.78], [-3.52, 3.99, 15.66], [-3.52, 2.0, 15.66], [-1.76, 2.0, 17.54], [-3.52, 3.99, 17.71], [-1.76, 2.0, 20.0], [0.0, 0.0, 20.17], [-1.76, 2.0, 22.05], [-1.76, 3.99, 22.05], [-3.52, 3.99, 23.93], [-1.76, 2.0, 24.1], [-3.53, 0.0, 26.26], [-1.78, 2.0, 26.51], [-3.52, 3.99, 28.3], [-3.67, 2.0, 28.37], [-1.86, 2.0, 30.08], [-0.13, 0.0, 30.86], [-8.79, 2.0, 7.24], [-7.04, 3.99, 7.38], [-8.79, 1.99, 9.28], [-8.8, 3.99, 9.2], [-0.0, 3.99, 11.15], [-8.79, 1.99, 11.33], [0.0, 3.99, 13.61], [-8.8, 2.0, 13.78], [0.0, 3.99, 15.66], [0.0, 2.0, 15.66], [-8.8, 2.0, 17.54], [0.0, 3.99, 17.71], [-8.8, 2.0, 20.0], [-7.04, 0.0, 20.17], [-8.8, 2.0, 22.05], [-8.8, 3.99, 22.05], [-10.56, 3.99, 23.93], [-8.8, 2.0, 24.1], [-10.54, 0.0, 26.43], [-8.79, 2.0, 26.63], [-0.07, 0.0, 28.51], [-10.54, 2.0, 28.41], [-8.9, 2.0, 30.32], [-6.65, 3.99, 30.75], [-4.23, 2.0, 49.79], [-5.29, 0.0, 50.37], [-6.47, 0.0, 48.33], [-2.49, 2.0, 48.24], [-3.85, 2.0, 46.29], [-5.16, 0.01, 46.33], [-6.47, 0.0, 44.36], [-2.49, 2.0, 44.36], [-3.83, 2.0, 42.42], [-5.13, 0.0, 42.42], [-6.47, 0.0, 40.48], [-2.49, 2.0, 40.48], [-3.83, 2.0, 38.54], [-5.13, 0.0, 38.54], [-6.37, 0.0, 36.48], [-2.54, 2.0, 36.59], [-3.78, 2.0, 34.56], [-5.12, 0.0, 34.37], [-6.86, 0.0, 32.56], [-2.18, 2.0, 32.86], [-9.51, 2.0, 49.79], [-10.57, 0.0, 50.37], [-1.19, 0.0, 48.33], [-7.77, 2.0, 48.24], [-9.12, 2.0, 46.29], [-10.43, 0.01, 46.33], [-1.19, 0.0, 44.36], [-7.77, 2.0, 44.36], [-9.11, 2.0, 42.42], [-10.41, 0.0, 42.42], [-1.19, 0.0, 40.48], [-7.77, 2.0, 40.48], [-9.11, 2.0, 38.54], [-10.41, 0.0, 38.54], [-1.24, 0.0, 36.59], [-7.66, 2.0, 36.68], [-9.14, 2.0, 34.89], [-10.39, 0.0, 34.71], [-0.91, 0.0, 32.54], [-7.92, 2.0, 32.97]], "largest_force_eV_per_A": 0.076}, "run_times": ["structure search with the learned potential PET-MAD and D3 (112 atoms): 219 s on 16 vCPUs (AMD EPYC).", "r²SCAN+rVV10 potentials and edges of a bulk crystal in our DFT code, 2 runs (2 to 6 atoms): 5 to 12 s each on 16 vCPUs (AMD EPYC).", "HSE06 band edges of a bulk crystal in our DFT code, 2 runs (2 to 6 atoms): 4 to 12 s each on 16 vCPUs (AMD EPYC).", "r²SCAN+rVV10 relaxation of a slab in our DFT code, 3 runs (40 to 112 atoms): 32 to 232 s each on 16 vCPUs (Intel Xeon).", "r²SCAN+rVV10 single point of a slab in our DFT code, 3 runs (40 to 112 atoms): 25 to 241 s each on 16 vCPUs (Intel Xeon)."]}